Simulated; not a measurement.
{"formula": "BaLaF6", "space_group": "P-1", "property": "Bader charges", "method": {"name": "r²SCAN, with Bader's analysis of the density", "program": "our DFT code", "known_error": "In our tests on over 100 crystals, our DFT code's and VASP's mean charges of an element differed by 0.01 e in the median, and by about 0.3 e at most, in perchlorates, where our DFT code's match a calculation with all the electrons."}, "notes": ["Sites are numbered by element in the order of the structure's list, and are given only where an element's atoms differ by 0.05 e or more.", "A Bader charge is not an oxidation state: in a salt it's usually smaller, and in an alloy it also counts how the atoms share the space.", "Our own script averages the atoms' charges, and gives any maximum of the density on a bond between two like atoms of a non-metal or metalloid to those atoms.", "The remaining notes are on the crystal's structure and ground state.", "Where the moments lie on non-metals, the gap in r²SCAN can be far narrower than a hybrid functional's.", "r²SCAN can choose the wrong magnetic order, or give one to a crystal that really has none."], "caution": "The crystal's structure or ground state is in some doubt; see the notes after the results.", "structure": {"cell": {"a": 7.652, "b": 8.663, "c": 8.643, "alpha": 104.46, "beta": 111.3, "gamma": 92.99}, "sites": [["Ba", "2i", 0.1729, 0.4302, 0.236], ["Ba", "2i", 0.3012, 0.3194, 0.7606], ["La", "2i", 0.2194, 0.9057, 0.249], ["La", "2i", 0.3436, 0.7997, 0.7664], ["F", "1a", 0, 0, 0], ["F", "1f", 0.5, 0, 0.5], ["F", "2i", 0.0382, 0.3322, 0.8906], ["F", "2i", 0.1187, 0.1576, 0.4102], ["F", "2i", -0.0993, -0.0141, 0.2874], ["F", "2i", 0.1305, 0.5569, 0.68], ["F", "2i", 0.1969, 0.7736, 0.4648], ["F", "2i", 0.1388, 0.8071, 0.9321], ["F", "2i", 0.4194, 0.5116, 0.5687], ["F", "2i", 0.3526, 0.1705, 0.2479], ["F", "2i", 0.4878, 0.0788, 0.873], ["F", "2i", 0.3544, 0.6748, 0.2109], ["F", "2i", 0.4803, 0.3792, 0.0947]], "relaxed_in": "r²SCAN", "starting_structure": "a guess, made by putting other elements into another crystal's structure, and relaxing or resizing it with learned potentials"}, "values": {"mean_charges_e": {"Ba": 1.75, "La": 2.39, "F": -0.69}, "charges_of_unlike_sites_e": {"F1": -0.38, "F2": -0.8, "F3": -0.83, "F4": -0.44, "F5": -0.46, "F6": -0.8, "F7": -0.81, "F8": -0.65, "F9": -0.47, "F10": -0.8, "F11": -0.81, "F12": -0.81, "F13": -0.81}, "mean_basin_volumes_Å3": {"Ba": 23.5, "La": 17.4, "F": 14.4}}, "ground_state": {"method": "r²SCAN", "program": "our DFT code", "energy_above_hull_meV_per_atom": 65, "magnetic_order": "ferromagnetic", "kind_of_order_is_decided_in_this_method": false}, "notes_on_the_results": {"notes": ["The remaining notes are on the crystal's structure and ground state.", "The crystal's relaxation moved far from the starting structure.", "The magnetic order is undecided, since the lowest states are too close to rank with confidence."]}, "run_times": {"this_property": ["Our DFT code, r²SCAN single point with Bader charges (32 atoms, 128 k-points, spin-polarised): 2.5 min on 16 vCPUs (AMD EPYC)."]}}